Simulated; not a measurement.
{"series": "Mg at the Σ7 (321)[-111] symmetric tilt boundary of fcc metals", "what_changes": "the host", "about": "These values are gathered from the members' own records, and the series may have further members that aren't given here. A pair of members is compared in the methods that have both. The methods disagree on it if two put it in opposite orders, each by more than any stated margin, and it's otherwise too close to tell if one is within that margin. Signs are counted likewise. A percentage is null where the mean size is within the margin. Agreement between methods doesn't show that they're right.", "quantities": [{"quantity": "segregation energy, in eV: the guest's lowest form at the boundary less its lowest in the bulk, so negative where it's bound", "methods_and_checks": ["r²SCAN relaxations, from a learned potential's search, with the other methods as single points on those structures, scaled to their own lattices. They're at 0 K, with one guest in a small periodic cell. In our tests on 14 cases in metals, twice the area moved the lowest segregation energy by 0.04 eV on average (6% of the mean size, and at most 0.20 eV), and the change in the work of separation by 0.05 eV on average (5% of the mean size, and at most 0.39 eV). Harder searches on other potentials found a form over 0.05 eV lower, in the bulk or at the boundary, in none of 40 random cases, and on the faces in 1 of 40. This sort missed its lab check, of segregation energies in metals. Differences between guests' enthalpies in one metal were off by 0.43 eV, or 139% of their measured size. The median of three of our higher-energy boundaries stood for a polycrystal. Ours is the lowest site's energy at 0 K, while a measurement is made hot, and averages over many sites."], "members": [{"member": "Cu", "r²SCAN": -0.65, "PBEsol": -0.68, "RPBE": -0.57}, {"member": "Rh", "r²SCAN": -0.18, "PBEsol": -0.21, "RPBE": -0.19}, {"member": "Ir", "r²SCAN": -0.17, "PBEsol": -0.19, "RPBE": -0.2}], "agreement": {"margin": 0.05, "all methods": {"on_each_member's_sign": {"agree": 3, "disagree": 0}, "on_each_pair's_order": {"agree": 2, "disagree": 0, "too_close_to_tell": 1}}, "PBEsol against r²SCAN": {"on_each_member's_sign": {"agree": 3, "disagree": 0}, "on_each_pair's_order": {"agree": 2, "disagree": 0, "too_close_to_tell": 1}, "mean_difference": -0.0267, "mean_absolute_difference_as_percent_of_the_mean_size": 8.0, "mean_absolute_difference_in_changes_between_members_as_percent_of_their_mean_size": 2.1}, "RPBE against r²SCAN": {"on_each_member's_sign": {"agree": 3, "disagree": 0}, "on_each_pair's_order": {"agree": 2, "disagree": 0, "too_close_to_tell": 1}, "mean_difference": 0.0133, "mean_absolute_difference_as_percent_of_the_mean_size": 12.0, "mean_absolute_difference_in_changes_between_members_as_percent_of_their_mean_size": 22.9}}}, {"quantity": "change in the ideal work of separation, in eV for each guest, when the boundary is parted into two free faces, with the guest in its lowest form on or just under either face", "methods_and_checks": ["r²SCAN relaxations, from a learned potential's search, with the other methods as single points on those structures, scaled to their own lattices. They're at 0 K, with one guest in a small periodic cell. In our tests on 14 cases in metals, twice the area moved the lowest segregation energy by 0.04 eV on average (6% of the mean size, and at most 0.20 eV), and the change in the work of separation by 0.05 eV on average (5% of the mean size, and at most 0.39 eV). Harder searches on other potentials found a form over 0.05 eV lower, in the bulk or at the boundary, in none of 40 random cases, and on the faces in 1 of 40. This sort passed its lab check, of the sign of a guest's effect on cohesion in metals. Most of those measurements are loose, and the size of the change is unchecked."], "members": [{"member": "Cu", "r²SCAN": -0.22, "PBEsol": -0.27, "RPBE": 0.07}, {"member": "Rh", "note": "In r²SCAN, on the faces, the cell without the guest is magnetic, which may be an artefact.", "r²SCAN": -0.97, "PBEsol": -1.26, "RPBE": -0.78}, {"member": "Ir", "r²SCAN": -1.45, "PBEsol": -1.72, "RPBE": -1.25}], "agreement": {"margin": 0.05, "all methods": {"on_each_member's_sign": {"agree": 2, "disagree": 1}, "on_each_pair's_order": {"agree": 3, "disagree": 0}}, "PBEsol against r²SCAN": {"on_each_member's_sign": {"agree": 3, "disagree": 0}, "on_each_pair's_order": {"agree": 3, "disagree": 0}, "mean_difference": -0.203, "mean_absolute_difference_as_percent_of_the_mean_size": 23.1, "mean_absolute_difference_in_changes_between_members_as_percent_of_their_mean_size": 19.5}, "RPBE against r²SCAN": {"on_each_member's_sign": {"agree": 2, "disagree": 1}, "on_each_pair's_order": {"agree": 3, "disagree": 0}, "mean_difference": 0.227, "mean_absolute_difference_as_percent_of_the_mean_size": 25.8, "mean_absolute_difference_in_changes_between_members_as_percent_of_their_mean_size": 8.1}}}]}